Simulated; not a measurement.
{"material": "P6₃/mmc Ti₂AlC(0001) on Fdd2 Sr₃P₄(010)", "family": "metals on semiconductors and insulators", "design": {"substrate": "Sr3P4", "film": "Ti2AlC", "fit": 1}, "method": "One abrupt interface between two stoichiometric slabs in vacuum, at 0 K, with the film strained to the substrate. Indices are on the axes of each space group's standard setting. Each crystal was relaxed beforehand in r²SCAN+rVV10 in VASP. The learned potential PET-MAD ranked its faces and endings, and with D3 chose the arrangement, and but for magnetic metals and some other magnets set the film's thinning and inner displacements and each slab's far face, which DFT holds as they are. r²SCAN+rVV10 in our DFT code (PAW, 480 eV, dipole correction) relaxed up to 6 Å on each side of the interface, and the same atoms of each slab alone, for up to three pairs of endings. The values are those of the pair with the highest work of separation less the cost of its two cuts, which is the potential's less what the bare slabs gain in DFT. Band edges are those of the unstrained bulk crystals in HSE06, plus any spin–orbit shift from r²SCAN in VASP, lined up by the atoms' potentials in each slab's middle, and followed to the interface along any field there.", "check_against_measurements": {"summary": "The barriers were compared with published measurements on 249 pairs, whatever face was measured and with a pair's two barriers related by its measured gap, and were 0.45 eV off for electrons and 0.53 for holes (root mean square), with the largest misses on wide gaps. Their differences between two substrates under one metal beat predicting none, though for electrons only narrowly without the gaps of over 5 eV, but those between two metals on one substrate didn't: they were 0.44 eV off against 0.38, though 70% of those measured at 0.2 eV or more had the right sign. The works were compared with those of 62 pairs, mostly from liquid drops on ceramics or glass and then raised by 28% (the median by which the solid metals' calculated surface energies exceed their liquids' measured surface tensions), and were 0.76 J/m² too high on average, most of all on nitrides, SiC and diamond, and their differences were worse than predicting none (1.04 against 0.54 J/m²). The dipole is unchecked. Where two metals' barriers were calculated to differ by 0.65 eV or more, the measured difference was typically a third of that, so a ranking of metals is the calculation's, and may not hold in real contacts. The 25 electron barriers that were calculated at 0.6 eV or less, with 1.5 eV or more for holes, were 0.5 eV too low on average. About a fifth of the library was added after this comparison: most of its magnets, ordered alloys and semimetals, every crystal of over 24 atoms, and those with Pr, Nd or a noble gas. Eleven electron barriers with those metals, seven of them Cr's, were then 0.77 eV off, or 0.43 without Cr on BN, which was 2.2 eV too low. Three more were stopped unfinished.", "properties": {"electron barrier": {"bar": "missed, with an error in a change of substrate of 0.63 eV, against a bar of 0.40 and 1.31 for predicting no change", "least_change_taken_as_resolved": "0.65 eV"}, "hole barrier": {"bar": "missed, with an error in a change of substrate of 0.80 eV, against a bar of 0.40 and 1.71 for predicting no change", "least_change_taken_as_resolved": "0.8 eV"}}, "failed": {"a barrier's change between two metals on one substrate": "an error of 0.44 eV, against a bar of 0.40 and 0.38 for predicting no change", "work of separation": "an error in a change of 1.04 J/m², against a bar of 0.45 and 0.54 for predicting no change"}}, "known_limit": "Against measurements of liquid metals on crystals with a gap, this method's works of separation did worse than predicting no change. They are those of ideal, clean faces, and can be many times the measured ones, above all on diamond, SiC and nitrides. Our DFT code often warns that a k-mesh, which is shifted off Γ, lacks the crystal's symmetry. For 107 bulk crystals with that warning, the HSE06 gaps were within 0.1 eV of VASP's. Its effect on the slabs is untested.", "warnings": ["Nothing tests how far the two crystals would react in time, or whether this interface could be grown. Other faces, endings or oxygen contents can give very different values."], "caution": "Some of these results are doubtful; see the notes after them.", "substrate": {"formula": "Sr3P4", "space_group": "Fdd2", "lattice_lengths_A": [14.271, 17.356, 5.837], "face": "(010)", "cells_in_the_ending": 1, "outer_planes_before_relaxing": "SrP, SrP₂ at 1.4 Å, SrP at 2.8 Å", "on_the_relaxed_bare_face": "each element's outermost atom lies at a depth of 0.0 Å for Sr and 0.0 Å for P", "hse06_gap_eV": 1.5, "r2scan_rvv10_gap_without_spin_orbit_coupling_eV": 1.08, "spin_orbit_coupling_included": true, "bare_ionisation_energy_eV": 3.78, "bare_electron_affinity_eV": 2.28}, "film": {"formula": "Ti2AlC", "space_group": "P6_3/mmc", "lattice_lengths_A": [3.052, 3.052, 13.682], "face": "(0001)", "cells_in_the_ending": 1, "outer_planes_before_relaxing": "Ti, C at 1.1 Å, Ti at 2.3 Å", "on_the_relaxed_bare_face": "each element's outermost atom lies at a depth of 0.0 Å for Ti, 1.1 Å for C and 4.6 Å for Al", "note": "The lattice lengths are the unstrained crystal's, and the bare levels the strained film's.", "bare_work_function_eV": 4.79}, "fit": "16 cells of Ti₂AlC(0001) on 3 of Sr₃P₄(010), with [11-20] along [001], in 125.0 Å² and 254 atoms; the film is strained by +1.2% and −4.4% in the plane and +1.0% along its normal", "values": {"electron_barrier_eV": 0.54, "hole_barrier_eV": 0.96, "work_of_separation_J_per_m2": 2.96, "shortest_distance_across_A": 2.34, "interface_dipole_eV": 1.96}, "standard_errors": {}, "definitions": {"electron_barrier_eV": "The substrate's conduction edge less the Fermi level.", "hole_barrier_eV": "The Fermi level less the substrate's valence edge.", "work_of_separation_J_per_m2": "The energy to part the interface into two relaxed slabs, with the film still strained.", "shortest_distance_across_A": "The shortest distance between an atom of the substrate and one of the film.", "interface_dipole_eV": "How far joining raises the film's levels against the substrate's, from where a common vacuum level puts them."}, "search": ["the learned potential PET-MAD, with D3's dispersion, relaxed 32 placings of 2 pairs of endings, and has a work of separation of 3.15 J/m² for this one", "Sr₃P₄ ends, before relaxing and in one cell of its face, in SrP, SrP₂ at 1.4 Å, SrP at 2.8 Å", "Ti₂AlC ends, before relaxing and in one cell of its face, in Ti, C at 1.1 Å, Ti at 2.3 Å"], "other_endings": [], "bonding": "shortest distance across 2.34 Å (Ti–P, the film's atom first); contacts within 1.17 times their covalent radii and 0.7 Å of both atoms' shortest: Ti–P 21.6 per nm² at 2.34–3.06 Å", "structure": {"cell_A": [[5.837, 0.0, 0.0], [-2.919, 21.407, 0.0], [0.0, 0.0, 51.2]], "symbols": "Sr P P Sr P P Sr Sr P P Sr P P Sr Sr P P Sr P P Sr Sr P P Sr P P Sr Sr P P Sr P P Sr Sr P P Sr P P Sr Sr P P Sr P P Sr Sr P P Sr P P Sr Sr P P Sr P P Sr Sr P P Sr P P Sr Sr P P Sr P P Sr Sr P P Sr P P Sr Sr P P Sr P P Sr Sr P P Sr P P Sr Sr P P Sr P P Sr Sr P P Sr P P Sr Sr P P Sr P P Sr Sr P P Sr P P Sr Al Ti C Ti Al Ti C Ti Al Ti C Ti Al Ti C Ti Al Ti C Ti Al Ti C Ti Al Ti C Ti Al Ti C Ti Al Ti C Ti Al Ti C Ti Al Ti C Ti Al Ti C Ti Al Ti C Ti Al Ti C Ti Al Ti C Ti Al Ti C Ti Al Ti C Ti Al Ti C Ti Al Ti C Ti Al Ti C Ti Al Ti C Ti Al Ti C Ti Al Ti C Ti Al Ti C Ti Al Ti C Ti Al Ti C Ti Al Ti C Ti Al Ti C Ti Al Ti C Ti Al Ti C Ti Al Ti C Ti Al Ti C Ti", "substrate_atoms": 126, "positions_from_the_learned_potential_A": [[5.72, 0.2, 6.74], [2.81, 1.28, 6.72], [1.48, 2.48, 8.03], [4.35, 3.48, 8.22], [1.49, 4.75, 7.93], [2.85, 5.84, 9.37], [-0.03, 7.07, 9.48], [1.48, 3.55, 10.97], [4.33, 2.25, 11.07], [2.91, 1.15, 12.38], [5.82, 0.0, 12.4], [-0.01, 5.98, 12.42], [1.4, 4.88, 13.74], [4.39, 3.6, 13.82], [2.93, 0.03, 15.32], [-0.06, 1.31, 15.4], [4.37, 2.42, 16.72], [1.44, 3.57, 16.74], [4.37, 4.72, 16.76], [-0.06, 5.83, 18.08], [2.93, 7.1, 18.16], [4.39, 3.54, 19.66], [1.4, 2.26, 19.74], [-0.01, 1.15, 21.06], [2.9, 0.0, 21.08], [2.91, 5.98, 21.1], [4.32, 4.88, 22.42], [1.47, 3.6, 22.5], [0.01, 0.03, 24.0], [2.86, 1.31, 24.08], [1.45, 2.42, 25.4], [4.36, 3.57, 25.42], [1.45, 4.72, 25.44], [2.82, 5.76, 26.98], [0.04, 7.2, 26.79], [1.72, 3.18, 28.56], [4.6, 2.34, 28.8], [4.74, 2.41, 31.12], [2.23, 21.12, 29.85], [-0.41, 7.58, 31.15], [1.86, 4.73, 31.1], [4.68, 5.03, 29.92], [2.8, 7.34, 6.74], [-0.11, 8.42, 6.72], [4.39, 9.61, 8.03], [1.43, 10.61, 8.22], [-1.43, 11.88, 7.93], [-0.06, 12.97, 9.37], [2.89, 14.2, 9.48], [-1.44, 10.68, 10.97], [1.41, 9.38, 11.07], [-0.01, 8.29, 12.38], [2.9, 7.14, 12.4], [2.91, 13.12, 12.42], [-1.51, 12.01, 13.74], [1.47, 10.74, 13.82], [0.01, 7.17, 15.32], [2.86, 8.44, 15.4], [1.45, 9.55, 16.72], [4.36, 10.7, 16.74], [1.45, 11.85, 16.76], [2.86, 12.96, 18.08], [0.01, 14.24, 18.16], [1.47, 10.67, 19.66], [4.32, 9.39, 19.74], [2.91, 8.29, 21.06], [-0.02, 7.14, 21.08], [-0.01, 13.12, 21.1], [1.4, 12.01, 22.42], [-1.45, 10.74, 22.5], [2.93, 7.17, 24.0], [-0.06, 8.44, 24.08], [4.37, 9.55, 25.4], [1.44, 10.7, 25.42], [-1.47, 11.85, 25.44], [-0.2, 12.93, 26.94], [2.79, 14.18, 26.65], [4.21, 10.43, 28.21], [1.38, 9.53, 28.08], [-1.25, 9.72, 31.13], [2.36, 7.65, 29.97], [1.78, 14.69, 30.93], [3.43, 12.3, 31.2], [0.87, 11.65, 29.98], [-0.11, 14.48, 6.74], [2.81, 15.55, 6.72], [1.48, 16.75, 8.03], [-1.49, 17.75, 8.22], [1.49, 19.02, 7.93], [2.85, 20.11, 9.37], [-0.03, 21.34, 9.48], [1.48, 17.82, 10.97], [-1.51, 16.52, 11.07], [2.91, 15.42, 12.38], [-0.02, 14.27, 12.4], [-0.01, 20.26, 12.42], [1.4, 19.15, 13.74], [-1.45, 17.87, 13.82], [2.93, 14.3, 15.32], [-0.06, 15.58, 15.4], [-1.47, 16.69, 16.72], [1.44, 17.84, 16.74], [-1.47, 18.99, 16.76], [-0.06, 20.1, 18.08], [-2.91, 21.37, 18.16], [-1.45, 17.81, 19.66], [1.4, 16.53, 19.74], [-0.01, 15.42, 21.06], [2.9, 14.27, 21.08], [2.91, 20.26, 21.1], [-1.51, 19.15, 22.42], [1.47, 17.87, 22.5], [0.01, 14.3, 24.0], [2.86, 15.58, 24.08], [1.45, 16.69, 25.4], [-1.48, 17.84, 25.42], [1.45, 18.99, 25.44], [2.76, 20.08, 26.93], [-0.09, 21.32, 26.81], [1.55, 17.19, 28.38], [-1.49, 16.46, 27.86], [0.15, 16.15, 31.25], [-1.18, 14.35, 29.6], [-0.81, 20.97, 31.08], [1.98, 18.6, 31.14], [-1.18, 18.39, 29.92], [-1.06, 9.85, 44.48], [3.31, 8.93, 42.23], [-1.07, 8.03, 41.06], [-1.07, 9.81, 39.9], [3.3, 8.9, 37.63], [-1.05, 9.8, 35.42], [-1.07, 8.05, 34.28], [3.33, 8.9, 33.09], [0.4, 12.53, 44.48], [-1.07, 11.61, 42.23], [0.39, 10.71, 41.06], [0.39, 12.48, 39.9], [-1.07, 11.57, 37.63], [0.41, 12.49, 35.38], [0.42, 10.7, 34.27], [-1.01, 11.55, 33.06], [1.86, 9.85, 44.48], [0.39, 8.93, 42.23], [1.85, 8.03, 41.06], [1.85, 9.81, 39.9], [0.39, 8.9, 37.63], [1.87, 9.8, 35.4], [1.83, 8.03, 34.25], [0.41, 8.96, 33.08], [3.32, 12.53, 44.48], [1.85, 11.61, 42.23], [3.31, 10.71, 41.06], [3.31, 12.48, 39.9], [1.85, 11.57, 37.63], [3.34, 12.48, 35.39], [3.35, 10.69, 34.23], [1.92, 11.6, 33.11], [-1.06, 15.2, 44.48], [3.31, 14.28, 42.23], [-1.07, 13.38, 41.06], [-1.07, 15.16, 39.9], [3.3, 14.25, 37.63], [-1.08, 15.14, 35.37], [-1.05, 13.37, 34.2], [3.31, 14.22, 33.0], [0.4, 17.88, 44.48], [-1.07, 16.96, 42.23], [0.39, 16.06, 41.06], [0.39, 17.84, 39.9], [-1.07, 16.92, 37.63], [0.4, 17.85, 35.36], [0.4, 16.04, 34.27], [-1.05, 16.92, 33.14], [1.86, 20.55, 44.48], [0.39, 19.63, 42.23], [1.85, 18.73, 41.06], [1.85, 20.51, 39.9], [0.39, 19.6, 37.63], [1.84, 20.51, 35.34], [1.86, 18.74, 34.2], [0.42, 19.65, 32.97], [1.86, 15.2, 44.48], [0.39, 14.28, 42.23], [1.85, 13.38, 41.06], [1.85, 15.16, 39.9], [0.39, 14.25, 37.63], [1.87, 15.15, 35.37], [1.88, 13.37, 34.2], [0.4, 14.28, 33.05], [3.32, 17.88, 44.48], [1.85, 16.96, 42.23], [3.31, 16.06, 41.06], [3.31, 17.84, 39.9], [1.85, 16.92, 37.63], [3.31, 17.84, 35.33], [3.31, 16.02, 34.18], [1.84, 16.92, 32.99], [-1.06, 20.55, 44.48], [-2.53, 19.63, 42.23], [-1.07, 18.73, 41.06], [-1.07, 20.51, 39.9], [-2.53, 19.6, 37.63], [-1.08, 20.51, 35.34], [-1.05, 18.75, 34.15], [-2.51, 19.65, 32.98], [3.32, 1.82, 44.48], [1.85, 0.9, 42.23], [3.31, 0.0, 41.06], [3.31, 1.78, 39.9], [1.85, 0.87, 37.63], [3.28, 1.8, 35.34], [3.29, 0.01, 34.19], [1.82, 0.9, 33.03], [4.77, 4.5, 44.48], [3.31, 3.58, 42.23], [4.77, 2.68, 41.06], [4.77, 4.46, 39.9], [3.3, 3.55, 37.63], [4.74, 4.45, 35.35], [4.74, 2.7, 34.19], [3.28, 3.63, 32.95], [0.4, 1.82, 44.48], [4.77, 0.9, 42.23], [0.39, 0.0, 41.06], [0.39, 1.78, 39.9], [4.76, 0.87, 37.63], [0.38, 1.8, 35.34], [0.38, 0.02, 34.16], [4.73, 0.95, 33.06], [1.86, 4.5, 44.48], [0.39, 3.58, 42.23], [1.85, 2.68, 41.06], [1.85, 4.46, 39.9], [0.39, 3.55, 37.63], [1.81, 4.45, 35.34], [1.82, 2.72, 34.12], [0.36, 3.62, 32.93], [3.32, 7.18, 44.48], [1.85, 6.25, 42.23], [3.31, 5.36, 41.06], [3.31, 7.13, 39.9], [1.85, 6.22, 37.63], [3.28, 7.12, 35.4], [3.25, 5.36, 34.21], [1.78, 6.29, 33.03], [0.4, 7.18, 44.48], [4.77, 6.25, 42.23], [0.39, 5.36, 41.06], [0.39, 7.13, 39.9], [4.76, 6.22, 37.63], [0.38, 7.13, 35.41], [0.35, 5.37, 34.19], [4.71, 6.3, 33.14]], "relaxed_positions_A": [[5.72, 0.2, 6.74], [2.81, 1.28, 6.72], [1.48, 2.48, 8.03], [4.35, 3.48, 8.22], [1.49, 4.75, 7.93], [2.85, 5.84, 9.37], [-0.03, 7.07, 9.48], [1.48, 3.55, 10.97], [4.33, 2.25, 11.07], [2.91, 1.15, 12.38], [5.82, 0.0, 12.4], [-0.01, 5.98, 12.42], [1.4, 4.88, 13.74], [4.39, 3.6, 13.82], [2.93, 0.03, 15.32], [-0.06, 1.31, 15.4], [4.37, 2.42, 16.72], [1.44, 3.57, 16.74], [4.37, 4.72, 16.76], [-0.06, 5.83, 18.08], [2.93, 7.1, 18.16], [4.39, 3.54, 19.66], [1.4, 2.26, 19.74], [-0.01, 1.15, 21.06], [2.9, 0.0, 21.08], [2.91, 5.98, 21.1], [4.32, 4.88, 22.42], [1.47, 3.6, 22.5], [0.01, 0.03, 24.0], [2.86, 1.31, 24.08], [1.45, 2.42, 25.4], [4.36, 3.57, 25.42], [1.45, 4.72, 25.44], [2.78, 5.84, 26.93], [0.02, 7.17, 26.77], [1.62, 3.21, 28.38], [4.46, 2.31, 28.11], [4.8, 2.47, 31.57], [2.05, 21.45, 29.95], [-0.68, 7.59, 31.32], [1.81, 4.59, 31.34], [4.54, 4.75, 29.95], [2.8, 7.34, 6.74], [-0.11, 8.42, 6.72], [4.39, 9.61, 8.03], [1.43, 10.61, 8.22], [-1.43, 11.88, 7.93], [-0.06, 12.97, 9.37], [2.89, 14.2, 9.48], [-1.44, 10.68, 10.97], [1.41, 9.38, 11.07], [-0.01, 8.29, 12.38], [2.9, 7.14, 12.4], [2.91, 13.12, 12.42], [-1.51, 12.01, 13.74], [1.47, 10.74, 13.82], [0.01, 7.17, 15.32], [2.86, 8.44, 15.4], [1.45, 9.55, 16.72], [4.36, 10.7, 16.74], [1.45, 11.85, 16.76], [2.86, 12.96, 18.08], [0.01, 14.24, 18.16], [1.47, 10.67, 19.66], [4.32, 9.39, 19.74], [2.91, 8.29, 21.06], [-0.02, 7.14, 21.08], [-0.01, 13.12, 21.1], [1.4, 12.01, 22.42], [-1.45, 10.74, 22.5], [2.93, 7.17, 24.0], [-0.06, 8.44, 24.08], [4.37, 9.55, 25.4], [1.44, 10.7, 25.42], [-1.47, 11.85, 25.44], [-0.2, 12.94, 26.94], [2.82, 14.22, 26.67], [4.24, 10.38, 28.25], [1.36, 9.5, 28.12], [-1.27, 9.79, 31.28], [2.16, 7.63, 30.16], [1.83, 14.71, 31.13], [3.48, 12.39, 31.37], [0.92, 11.61, 30.12], [-0.11, 14.48, 6.74], [2.81, 15.55, 6.72], [1.48, 16.75, 8.03], [-1.49, 17.75, 8.22], [1.49, 19.02, 7.93], [2.85, 20.11, 9.37], [-0.03, 21.34, 9.48], [1.48, 17.82, 10.97], [-1.51, 16.52, 11.07], [2.91, 15.42, 12.38], [-0.02, 14.27, 12.4], [-0.01, 20.26, 12.42], [1.4, 19.15, 13.74], [-1.45, 17.87, 13.82], [2.93, 14.3, 15.32], [-0.06, 15.58, 15.4], [-1.47, 16.69, 16.72], [1.44, 17.84, 16.74], [-1.47, 18.99, 16.76], [-0.06, 20.1, 18.08], [-2.91, 21.37, 18.16], [-1.45, 17.81, 19.66], [1.4, 16.53, 19.74], [-0.01, 15.42, 21.06], [2.9, 14.27, 21.08], [2.91, 20.26, 21.1], [-1.51, 19.15, 22.42], [1.47, 17.87, 22.5], [0.01, 14.3, 24.0], [2.86, 15.58, 24.08], [1.45, 16.69, 25.4], [-1.48, 17.84, 25.42], [1.45, 18.99, 25.44], [2.74, 20.07, 26.94], [-0.02, 21.42, 26.76], [1.55, 17.35, 28.35], [-1.5, 16.5, 27.92], [0.17, 16.18, 31.42], [-1.14, 14.4, 29.71], [-0.97, 20.9, 31.37], [1.89, 18.79, 31.33], [-1.29, 18.4, 30.07], [-1.04, 9.83, 44.71], [3.34, 8.91, 42.46], [-1.04, 8.01, 41.29], [-1.04, 9.79, 40.13], [3.33, 8.88, 37.86], [-1.03, 9.81, 35.59], [-1.04, 8.04, 34.46], [3.34, 8.89, 33.25], [0.42, 12.51, 44.71], [-1.04, 11.58, 42.46], [0.42, 10.69, 41.29], [0.42, 12.46, 40.13], [-1.05, 11.55, 37.86], [0.43, 12.48, 35.57], [0.44, 10.69, 34.44], [-0.99, 11.57, 33.24], [1.88, 9.83, 44.71], [0.42, 8.91, 42.46], [1.88, 8.01, 41.29], [1.88, 9.79, 40.13], [0.41, 8.88, 37.86], [1.89, 9.8, 35.58], [1.86, 8.03, 34.41], [0.42, 8.94, 33.24], [3.34, 12.51, 44.71], [1.88, 11.58, 42.46], [3.34, 10.69, 41.29], [3.34, 12.46, 40.13], [1.87, 11.55, 37.86], [3.36, 12.49, 35.57], [3.36, 10.69, 34.41], [1.92, 11.58, 33.27], [-1.04, 15.18, 44.71], [3.34, 14.26, 42.46], [-1.04, 13.36, 41.29], [-1.04, 15.14, 40.13], [3.33, 14.23, 37.86], [-1.05, 15.15, 35.56], [-1.03, 13.37, 34.38], [3.33, 14.24, 33.19], [0.42, 17.86, 44.71], [-1.04, 16.94, 42.46], [0.42, 16.04, 41.29], [0.42, 17.81, 40.13], [-1.05, 16.9, 37.86], [0.42, 17.86, 35.57], [0.43, 16.06, 34.45], [-1.03, 16.95, 33.33], [1.88, 20.53, 44.71], [0.42, 19.61, 42.46], [1.88, 18.71, 41.29], [1.88, 20.49, 40.13], [0.41, 19.58, 37.86], [1.87, 20.52, 35.57], [1.87, 18.75, 34.41], [0.42, 19.68, 33.2], [1.88, 15.18, 44.71], [0.42, 14.26, 42.46], [1.88, 13.36, 41.29], [1.88, 15.14, 40.13], [0.41, 14.23, 37.86], [1.89, 15.16, 35.56], [1.9, 13.37, 34.39], [0.43, 14.28, 33.23], [3.34, 17.86, 44.71], [1.88, 16.94, 42.46], [3.34, 16.04, 41.29], [3.34, 17.81, 40.13], [1.87, 16.9, 37.86], [3.33, 17.85, 35.54], [3.33, 16.05, 34.36], [1.86, 16.97, 33.19], [-1.04, 20.53, 44.71], [-2.5, 19.61, 42.46], [-1.04, 18.71, 41.29], [-1.04, 20.49, 40.13], [-2.51, 19.58, 37.86], [-1.05, 20.51, 35.57], [-1.04, 18.76, 34.38], [-2.49, 19.68, 33.19], [3.34, 1.8, 44.71], [1.88, 0.88, 42.46], [3.34, -0.02, 41.29], [3.34, 1.76, 40.13], [1.87, 0.85, 37.86], [3.3, 1.81, 35.62], [3.31, 0.02, 34.43], [1.86, 0.92, 33.28], [4.8, 4.48, 44.71], [3.34, 3.56, 42.46], [4.8, 2.66, 41.29], [4.8, 4.44, 40.13], [3.33, 3.52, 37.86], [4.77, 4.48, 35.61], [4.77, 2.71, 34.53], [3.32, 3.62, 33.24], [0.42, 1.8, 44.71], [4.8, 0.88, 42.46], [0.42, -0.02, 41.29], [0.42, 1.76, 40.13], [4.79, 0.85, 37.86], [0.42, 1.8, 35.62], [0.42, 0.03, 34.42], [4.78, 0.97, 33.37], [1.88, 4.48, 44.71], [0.42, 3.56, 42.46], [1.88, 2.66, 41.29], [1.88, 4.44, 40.13], [0.41, 3.52, 37.86], [1.85, 4.47, 35.6], [1.86, 2.72, 34.4], [0.38, 3.62, 33.26], [3.34, 7.15, 44.71], [1.88, 6.23, 42.46], [3.34, 5.33, 41.29], [3.34, 7.11, 40.13], [1.87, 6.2, 37.86], [3.31, 7.15, 35.61], [3.3, 5.37, 34.44], [1.84, 6.24, 33.27], [0.42, 7.15, 44.71], [4.8, 6.23, 42.46], [0.42, 5.33, 41.29], [0.42, 7.11, 40.13], [4.79, 6.2, 37.86], [0.42, 7.15, 35.61], [0.4, 5.38, 34.44], [4.75, 6.28, 33.35]], "largest_force_eV_per_A": 0.035}, "notes_on_the_results": {"warnings": ["The joined cell has rearranged, moving an atom of P in Sr₃P₄ by 3.3 Å, and another search could end elsewhere.", "The crystals have begun to react or mix, and the values include that. These atoms have lost at least half of their shortest bonds to their own crystal, and are bonded to the other: 6 P of Sr₃P₄ (from P to Ti)."]}, "run_times": ["structure search with the learned potential PET-MAD and D3 (254 atoms): 425 s on 16 vCPUs (AMD EPYC).", "r²SCAN+rVV10 potentials and edges of a bulk crystal in our DFT code (14 atoms): 8 s on 16 vCPUs (AMD EPYC).", "HSE06 band edges of a bulk crystal in our DFT code (14 atoms): 17 s on 16 vCPUs (AMD EPYC).", "r²SCAN+rVV10 relaxation of a slab in our DFT code (254 atoms): 1,444 s on 60 vCPUs (AMD EPYC).", "r²SCAN+rVV10 single point of a slab in our DFT code (254 atoms): 603 s on 60 vCPUs (Intel Xeon).", "r²SCAN+rVV10 relaxation of a slab in our DFT code, 2 runs (126 to 128 atoms): 73 to 232 s each on 16 vCPUs (AMD EPYC).", "r²SCAN+rVV10 single point of a slab in our DFT code, 2 runs (126 to 128 atoms): 46 to 189 s each on 16 vCPUs (Intel Xeon)."]}